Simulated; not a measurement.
{"formula": "Sr2SiSe2S2", "space_group": "P2_1/m", "property": "band gap", "method": {"name": "HSE06, without phonons or spin–orbit coupling, but for the values that name the coupling", "program": "dft", "known_error": "In our tests on 150 semiconductors to which it gave 1 to 4 eV, HSE06 missed the measured gap by 0.3 eV on average, and was up to about 1 eV too narrow in ionic ones."}, "notes": ["HSE06's band edges were sought on its k-mesh, at points where the ground state's bands lie at or near their edges, and where its own levels pointed to a narrower gap. So a place that symmetry doesn't fix is usually taken from those bands, and is only rough.", "Coordinates of k are in the reciprocal axes of the conventional cell."], "structure": {"cell": {"a": 6.773, "b": 6.647, "c": 8.355, "beta": 108.03}, "sites": [["Sr", "2e", 0.219, 0.25, 0.0514], ["Sr", "2e", 0.2517, 0.25, 0.5631], ["Si", "2e", 0.7838, 0.25, 0.2013], ["Se", "2e", 0.591, 0.25, 0.3802], ["Se", "2e", 0.6127, 0.25, 0.9221], ["S", "4f", 0.0112, 0.5011, 0.7425]], "relaxed_in": "r²SCAN+rVV10", "starting_structure": "a guess, made by putting other elements into another crystal's structure, and relaxing or resizing it with learned potentials"}, "values": {"band_gap_eV": 3.23, "gap_type": "indirect", "valence_top_at": "Γ", "conduction_bottom_at": "zone-boundary point k = (0.5, 0, 0)", "least_direct_gap_eV": 3.53, "least_direct_gap_at": "near k = (0.24, 0, 0.01)", "band_gap_with_spin_orbit_eV": 3.21}, "ground_state": {"method": "r²SCAN+rVV10", "program": "dft", "energy_above_hull_meV_per_atom": 0, "band_gap_eV": 2.7, "magnetic_order": "none"}, "notes_on_the_results": {"notes": ["The gap with spin–orbit coupling is HSE06's, less the 0.02 eV that the coupling takes from the gap in r²SCAN on this structure."]}, "run_times": {"this_property": ["HSE06 single point with band energies (14 atoms, 24 k-points, bands at 3 k-points): 20 s on 16 vCPUs (AMD EPYC).", "r²SCAN single point (14 atoms, 24 k-points): 11 s on 4 vCPUs (AMD EPYC).", "r²SCAN single point (14 atoms, 120 k-points): 9 s on 16 vCPUs (AMD EPYC).", "r²SCAN single point with band energies (14 atoms, 24 k-points, bands at 76 k-points): 13 s on 16 vCPUs (AMD EPYC).", "r²SCAN single point with band energies (14 atoms, 24 k-points, bands at 23 k-points): 16 s on 4 vCPUs (AMD EPYC).", "r²SCAN+SOC single point with band energies (14 atoms, 24 k-points, with a search for the band edges over many further k-points): 17 s on 16 vCPUs (AMD EPYC).", "Together these used 18 vCPU-minutes.", "Of these, the runs added for a study of the band edges with spin–orbit coupling (methods run: r²SCAN, r²SCAN+SOC) used 12 vCPU-minutes.", "A calculation may also rest on runs that weren't added for it."]}}